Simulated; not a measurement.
{"series": "Cu clusters on bare monoclinic WO₃(001)", "what_changes": "the number of atoms", "about": "These values are gathered from the members' own records, and the series may have further members that aren't given here. A pair of members is compared in the methods that have both. The methods disagree on it if two put it in opposite orders, each by more than any stated margin, and it's otherwise too close to tell if one is within that margin. Signs are counted likewise. A percentage is null where the mean size is within the margin. Agreement between methods doesn't show that they're right.", "quantities": [{"quantity": "binding of the last atom, against a lone adatom, in eV", "methods_and_checks": ["Slab DFT in our DFT code, on the lowest flat and heaped clusters that a search with learned potentials and DFT found. Each semilocal method relaxed those, and any hybrid's or VASP's values are single points. A positive binding is a gain. One that breaks or much stretches a bond of the slab counts as reacted, and is used only where no other was found, or where most clusters react. A cluster is heaped if an atom sits on top of others, or stands over 1.2 Å above one and clearly further from the slab, so an upright one counts. Any other is called flat, and can be tilted, puckered or even three-dimensional. Either may be a saddle. This method missed our own marks against measurements. In r²SCAN+rVV10, dimers' binding on metals had a median error of 47% (0.09 eV; always guessing the measured median gives 34%), too strong in 6 of 14, with the right sign in 10 of 11 changes over 0.1 eV. Lone atoms' binding, nearly all on metals, had a median error of 26% (0.53 eV; always guessing the measured median gives 15%), too strong in 21 of 26, with the right sign in 48 of 62 changes over 0.1 eV. Whether the flat cluster of six is the lower gave the observed wetting in 50 of 59 pairs, and wrongly said 'wets' in 9 and 'does not wet' in 0, while guessing that metals alone are wetted gets 50. No nitride, silica or passivated face was among these. The search can miss a form's lowest cluster, and the slab, its mesh or a sheet's cell can be too small. A search of twice the effort from another seed, on 25 random pairs whose surface mostly stays intact, ended over 0.1 eV lower for 8 of 129 structures and as much higher for 1 (by at most 1.2 eV, or 11% of that one's binding against free atoms). It found 6 forms that the first hadn't, and missed 3. With a denser mesh (and a metal one layer thicker) or a wider sheet, the binding per atom of 12 clusters of four against free atoms moved by at most 0.09 eV (2%). Heaped less flat moved by at most 0.11 eV (10% of its mean size), but for one case whose new search missed the lowest heap, by 2.0 eV."], "members": [{"member": "2 atoms", "note": "Its own record lists doubts.", "r²SCAN+rVV10": -0.77, "PBEsol": -0.85, "rev-vdW-DF2": -0.91, "HSE06+D3(BJ)": -0.73}, {"member": "3 atoms", "note": "Its own record lists doubts.", "r²SCAN+rVV10": -0.31, "PBEsol": -0.47, "rev-vdW-DF2": -0.24}, {"member": "4 atoms", "note": "Its flat form's atoms differ in height by 0.8 Å, so that form isn't a level layer. Its own record lists doubts.", "r²SCAN+rVV10": -0.29, "PBEsol": -0.31, "rev-vdW-DF2": -0.4}, {"member": "5 atoms", "note": "Its flat form's atoms differ in height by 1.4 Å, so that form isn't a level layer. Its own record lists doubts.", "r²SCAN+rVV10": -0.63, "PBEsol": -0.71, "rev-vdW-DF2": -0.7}, {"member": "6 atoms", "note": "Its flat form's atoms differ in height by 0.8 Å, so that form isn't a level layer. Its own record lists doubts.", "r²SCAN+rVV10": 0.19, "PBEsol": 0.16, "rev-vdW-DF2": 0.16}], "agreement": {"margin": 0.05, "all methods": {"on_each_member's_sign": {"agree": 5, "disagree": 0}, "on_each_pair's_order": {"agree": 9, "disagree": 1}}, "PBEsol against r²SCAN+rVV10": {"on_each_member's_sign": {"agree": 5, "disagree": 0}, "on_each_pair's_order": {"agree": 9, "disagree": 0, "too_close_to_tell": 1}, "mean_difference": -0.074, "mean_absolute_difference_as_percent_of_the_mean_size": 16.9, "mean_absolute_difference_in_changes_between_members_as_percent_of_their_mean_size": 14.6}, "rev-vdW-DF2 against r²SCAN+rVV10": {"on_each_member's_sign": {"agree": 5, "disagree": 0}, "on_each_pair's_order": {"agree": 9, "disagree": 0, "too_close_to_tell": 1}, "mean_difference": -0.056, "mean_absolute_difference_as_percent_of_the_mean_size": 19.2, "mean_absolute_difference_in_changes_between_members_as_percent_of_their_mean_size": 22.1}}}, {"quantity": "energy per atom over the bulk metal, in eV", "methods_and_checks": ["Slab DFT in our DFT code, on the lowest flat and heaped clusters that a search with learned potentials and DFT found. Each semilocal method relaxed those, and any hybrid's or VASP's values are single points. A positive binding is a gain. One that breaks or much stretches a bond of the slab counts as reacted, and is used only where no other was found, or where most clusters react. A cluster is heaped if an atom sits on top of others, or stands over 1.2 Å above one and clearly further from the slab, so an upright one counts. Any other is called flat, and can be tilted, puckered or even three-dimensional. Either may be a saddle. This method missed our own marks against measurements. In r²SCAN+rVV10, dimers' binding on metals had a median error of 47% (0.09 eV; always guessing the measured median gives 34%), too strong in 6 of 14, with the right sign in 10 of 11 changes over 0.1 eV. Lone atoms' binding, nearly all on metals, had a median error of 26% (0.53 eV; always guessing the measured median gives 15%), too strong in 21 of 26, with the right sign in 48 of 62 changes over 0.1 eV. Whether the flat cluster of six is the lower gave the observed wetting in 50 of 59 pairs, and wrongly said 'wets' in 9 and 'does not wet' in 0, while guessing that metals alone are wetted gets 50. No nitride, silica or passivated face was among these. The search can miss a form's lowest cluster, and the slab, its mesh or a sheet's cell can be too small. A search of twice the effort from another seed, on 25 random pairs whose surface mostly stays intact, ended over 0.1 eV lower for 8 of 129 structures and as much higher for 1 (by at most 1.2 eV, or 11% of that one's binding against free atoms). It found 6 forms that the first hadn't, and missed 3. With a denser mesh (and a metal one layer thicker) or a wider sheet, the binding per atom of 12 clusters of four against free atoms moved by at most 0.09 eV (2%). Heaped less flat moved by at most 0.11 eV (10% of its mean size), but for one case whose new search missed the lowest heap, by 2.0 eV."], "members": [{"member": "2 atoms", "note": "Its own record lists doubts.", "r²SCAN+rVV10": 1.02, "PBEsol": 0.97, "rev-vdW-DF2": 0.92}, {"member": "3 atoms", "note": "Its own record lists doubts.", "r²SCAN+rVV10": 1.0, "PBEsol": 0.98, "rev-vdW-DF2": 0.84}, {"member": "4 atoms", "note": "Its flat form's atoms differ in height by 0.8 Å, so that form isn't a level layer. Its own record lists doubts.", "r²SCAN+rVV10": 0.98, "PBEsol": 0.95, "rev-vdW-DF2": 0.85}, {"member": "5 atoms", "note": "Its flat form's atoms differ in height by 1.4 Å, so that form isn't a level layer. Its own record lists doubts.", "r²SCAN+rVV10": 1.04, "PBEsol": 1.01, "rev-vdW-DF2": 0.91}, {"member": "6 atoms", "note": "Its flat form's atoms differ in height by 0.8 Å, so that form isn't a level layer. Its own record lists doubts.", "r²SCAN+rVV10": 0.94, "PBEsol": 0.9, "rev-vdW-DF2": 0.81}], "agreement": {"margin": 0.04, "all methods": {"on_each_member's_sign": {"agree": 5, "disagree": 0}, "on_each_pair's_order": {"agree": 3, "disagree": 0, "too_close_to_tell": 7}}, "PBEsol against r²SCAN+rVV10": {"on_each_member's_sign": {"agree": 5, "disagree": 0}, "on_each_pair's_order": {"agree": 4, "disagree": 0, "too_close_to_tell": 6}, "mean_difference": -0.034, "mean_absolute_difference_as_percent_of_the_mean_size": 3.4, "mean_absolute_difference_in_changes_between_members_as_percent_of_their_mean_size": 29.2}, "rev-vdW-DF2 against r²SCAN+rVV10": {"on_each_member's_sign": {"agree": 5, "disagree": 0}, "on_each_pair's_order": {"agree": 3, "disagree": 0, "too_close_to_tell": 7}, "mean_difference": -0.13, "mean_absolute_difference_as_percent_of_the_mean_size": 13.1, "mean_absolute_difference_in_changes_between_members_as_percent_of_their_mean_size": 50.0}}}, {"quantity": "heaped less flat, for the whole cluster (positive if flat is lower), in eV", "methods_and_checks": ["Slab DFT in our DFT code, on the lowest flat and heaped clusters that a search with learned potentials and DFT found. Each semilocal method relaxed those, and any hybrid's or VASP's values are single points. A positive binding is a gain. One that breaks or much stretches a bond of the slab counts as reacted, and is used only where no other was found, or where most clusters react. A cluster is heaped if an atom sits on top of others, or stands over 1.2 Å above one and clearly further from the slab, so an upright one counts. Any other is called flat, and can be tilted, puckered or even three-dimensional. Either may be a saddle. This method missed our own marks against measurements. In r²SCAN+rVV10, dimers' binding on metals had a median error of 47% (0.09 eV; always guessing the measured median gives 34%), too strong in 6 of 14, with the right sign in 10 of 11 changes over 0.1 eV. Lone atoms' binding, nearly all on metals, had a median error of 26% (0.53 eV; always guessing the measured median gives 15%), too strong in 21 of 26, with the right sign in 48 of 62 changes over 0.1 eV. Whether the flat cluster of six is the lower gave the observed wetting in 50 of 59 pairs, and wrongly said 'wets' in 9 and 'does not wet' in 0, while guessing that metals alone are wetted gets 50. No nitride, silica or passivated face was among these. The search can miss a form's lowest cluster, and the slab, its mesh or a sheet's cell can be too small. A search of twice the effort from another seed, on 25 random pairs whose surface mostly stays intact, ended over 0.1 eV lower for 8 of 129 structures and as much higher for 1 (by at most 1.2 eV, or 11% of that one's binding against free atoms). It found 6 forms that the first hadn't, and missed 3. With a denser mesh (and a metal one layer thicker) or a wider sheet, the binding per atom of 12 clusters of four against free atoms moved by at most 0.09 eV (2%). Heaped less flat moved by at most 0.11 eV (10% of its mean size), but for one case whose new search missed the lowest heap, by 2.0 eV."], "members": [{"member": "3 atoms", "note": "Its own record lists doubts.", "r²SCAN+rVV10": 0.8, "PBEsol": 0.57, "rev-vdW-DF2": 0.47}, {"member": "4 atoms", "note": "Its flat form's atoms differ in height by 0.8 Å, so that form isn't a level layer. Its own record lists doubts.", "r²SCAN+rVV10": 0.03, "PBEsol": 0.06, "rev-vdW-DF2": 0.0, "HSE06+D3(BJ)": -0.2}, {"member": "5 atoms", "note": "Its flat form's atoms differ in height by 1.4 Å, so that form isn't a level layer. Its own record lists doubts.", "r²SCAN+rVV10": -0.26, "PBEsol": -0.25, "rev-vdW-DF2": -0.38}, {"member": "6 atoms", "note": "Its flat form's atoms differ in height by 0.8 Å, so that form isn't a level layer. Its own record lists doubts.", "r²SCAN+rVV10": -0.71, "PBEsol": -0.87, "rev-vdW-DF2": -0.68, "HSE06+D3(BJ)": -0.85}], "agreement": {"margin": 0.05, "all methods": {"on_each_member's_sign": {"agree": 3, "disagree": 1}, "on_each_pair's_order": {"agree": 6, "disagree": 0}}, "PBEsol against r²SCAN+rVV10": {"on_each_member's_sign": {"agree": 3, "disagree": 0, "too_close_to_tell": 1}, "on_each_pair's_order": {"agree": 6, "disagree": 0}, "mean_difference": -0.0875, "mean_absolute_difference_as_percent_of_the_mean_size": 23.9, "mean_absolute_difference_in_changes_between_members_as_percent_of_their_mean_size": 19.7}, "rev-vdW-DF2 against r²SCAN+rVV10": {"on_each_member's_sign": {"agree": 3, "disagree": 0, "too_close_to_tell": 1}, "on_each_pair's_order": {"agree": 6, "disagree": 0}, "mean_difference": -0.113, "mean_absolute_difference_as_percent_of_the_mean_size": 28.3, "mean_absolute_difference_in_changes_between_members_as_percent_of_their_mean_size": 24.3}, "HSE06+D3(BJ) against r²SCAN+rVV10": {"on_each_member's_sign": {"agree": 1, "disagree": 0, "too_close_to_tell": 1}, "on_each_pair's_order": {"agree": 1, "disagree": 0}, "mean_difference": -0.185, "mean_absolute_difference_as_percent_of_the_mean_size": 50.0, "mean_absolute_difference_in_changes_between_members_as_percent_of_their_mean_size": 12.2}}}]}